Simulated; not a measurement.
{"formula": "YNi2In3", "space_group": "Cmcm", "property": "plasma frequency and Fermi velocity", "method": {"name": "r²SCAN", "program": "The DFT code and BoltzTraP2 26.3.1", "known_error": "In our tests on 28 metals, its plasma frequencies missed the measured ones by 13% in the median and were mostly too high, most of all in the magnets Fe and FeSn, at 1.7 and 2.6 times the measured."}, "notes": ["BoltzTraP2 interpolated the bands from 396 irreducible k-points. The sums over the Fermi surface are at 300 K, without spin–orbit coupling. The plasma frequency is Drude's, unscreened. All electrons are taken to have one mean free path λ, which isn't calculated. Correlations that make electrons heavier are left out."], "caution": "The crystal's structure or ground state is in some doubt; see the notes after the results.", "structure": {"cell": {"a": 9.384, "b": 8.698, "c": 5.622}, "sites": [["Y", "4c", 0, 0.1054, 0.25], ["Ni", "8e", 0.2634, 0, 0], ["In", "4c", 0, 0.468, 0.25], ["In", "8g", 0.1709, 0.767, 0.25]], "relaxed_in": "r²SCAN", "starting_structure": "a guess, made by putting other elements into a known structure and scaling its cell"}, "values": {"plasma_frequency_eV": 3.74, "rms_fermi_velocity_1e5_m_per_s": 4.4, "resistivity_times_mean_free_path_1e-16_ohm_m2": 16.6, "lowest_plasma_frequency_eV": 3.42, "highest_plasma_frequency_eV": 4.17, "resistivity_times_mean_free_path_along_best_axis_1e-16_ohm_m2": 14.1, "resistivity_times_mean_free_path_along_worst_axis_1e-16_ohm_m2": 18.9}, "ground_state": {"method": "r²SCAN", "program": "dft", "energy_above_hull_meV_per_atom": 92, "magnetic_order": "none"}, "notes_on_the_results": {"notes": ["The plasma frequency is 4.17 eV along a, 3.58 along b and 3.42 along c, with a root mean square of 3.74. On their own k-mesh, these sums have 0.53 states per eV and atom at the Fermi level.", "The resistivity times λ is 14.1 × 10⁻¹⁶ Ω m² along a, 17.4 along c and 18.9 along b, with a harmonic mean of 16.6.", "The remaining notes are on the crystal's structure and ground state.", "The crystal's relaxation moved far from the starting structure.", "Another structure of this formula, one built by analogy with a form of YNi₂Al₃, in space group P6/mmm, lies 8 meV per atom below the crystal."]}, "run_times": {"this_property": ["r²SCAN single point with band energies, 5 runs (12 atoms, 180 k-points): from 6 s (bands at 64 k-points) to 28 s (bands at 320 k-points) on 16 vCPUs, summing to 92 s.", "BoltzTraP2, band interpolation and Boltzmann transport, 3 runs (12 atoms, 7 bands): from 3 s (64 irreducible k-points) to 3 s (396 irreducible k-points) on 4 vCPUs (AMD EPYC), summing to 9 s.", "Together these used 25 vCPU-minutes."]}}